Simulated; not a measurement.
{"formula": "FrAcO2", "space_group": "P6_3/mmc", "property": "effective masses", "method": {"name": "r²SCAN without spin–orbit coupling or phonons, as the bare bands' conductivity masses, averaged over each edge's carriers at 300 K", "program": "The DFT code and BoltzTraP2 26.3.1"}, "notes": ["A carrier's mass is the harmonic mean over directions.", "The distance to the next band is the least at one k-point, among the states within 0.1 eV of the edge.", "Spin–orbit coupling on its heavy atoms can change the masses markedly.", "The remaining notes are on the crystal's structure and ground state.", "Nearly all the compounds of Fr from which the hull is built are copies of like elements' compounds, so a missing competing phase is likelier than usual.", "The gap in r²SCAN is typically 20 to 30% too narrow, by our tests.", "With spin–orbit coupling a gap in r²SCAN is usually too narrow, so it needn't be nearer the real one than the gap without."], "caution": "Some of these results are doubtful; see the notes after them.", "structure": {"cell": {"a": 3.924, "c": 14.115}, "sites": [["Fr", "2c", "1/3", "2/3", 0.25], ["Ac", "2a", 0, 0, 0], ["O", "4f", "1/3", "2/3", 0.5854]], "relaxed_in": "r²SCAN", "starting_structure": "a guess, made by putting other elements into another crystal's structure, with its cell estimated from like compounds, by learned potentials and a fit to DFT's volumes"}, "values": {"electron_mass_mₑ": 0.34, "electron_masses_by_direction_mₑ": {"in the ab plane": 0.29, "along c": 0.54}, "electron_density_of_states_mass_mₑ": 0.34, "effective_density_of_conduction_states_at_300_K_per_cm3": 5.1e+18, "conduction_bottom_at": "Γ", "distance_to_the_next_conduction_band_eV": 0.27, "hole_mass_mₑ": 3.0, "hole_masses_by_direction_mₑ": {"in the ab plane": 2.3, "along c": 8.7}, "hole_density_of_states_mass_mₑ": 9.5, "effective_density_of_valence_states_at_300_K_per_cm3": 7.3e+20, "valence_top_at": "M", "distance_to_the_next_valence_band_eV": 0.0}, "ground_state": {"method": "r²SCAN", "program": "dft", "energy_above_hull_meV_per_atom": 0, "magnetic_order": "none"}, "notes_on_the_results": {"on_the_method": {"known_error": "We have no test on bands as narrow as its holes', whose masses depend strongly on the functional, and whose real carriers often hop as small polarons, while in our tests the electrons' masses of 12 semiconductors were 8% off HSE06's."}}, "run_times": {"this_property": ["r²SCAN single point with band energies, 3 runs (8 atoms, 72 k-points): from 15 s (bands at 16 k-points) to 42 s (bands at 154 k-points) on 4 vCPUs (Intel Xeon), summing to 77 s.", "r²SCAN single point with band energies, 3 runs (8 atoms, 72 k-points): from 7 s (bands at 236 k-points) to 19 s (bands at 320 k-points) on 16 vCPUs, summing to 35 s.", "BoltzTraP2, band interpolation and Boltzmann transport (8 atoms, 8 bands, 406 irreducible k-points): 21 s on 4 vCPUs (Intel Xeon).", "Together these used 16 vCPU-minutes."]}}